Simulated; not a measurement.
{"subject": "a clean grain boundary", "material": "TaN (WC type)", "boundary": "(44-81) twin boundary", "method": "Plane-wave PAW DFT in our DFT code, at 0 K, without vibrations or spin–orbit coupling, with r²SCAN from a ferromagnetic start, as it made the boundary magnetic. The cell is a periodic bicrystal of 128 atoms, with two equivalent boundaries about 12 Å apart. r²SCAN relaxed its atoms (to 0.01 eV/Å, from a shaken start in place of the program's test for saddles) and its third vector, with the other two held at r²SCAN's bulk lattice. The boundary's energy is the bicrystal's excess over the perfect crystal, on the same k-points in the plane. The work of separation is the energy to part one boundary into two faces in the same repeat, so it has no plastic work and no larger reconstruction. The faces are as the cut leaves them, and may keep part of the boundary. r²SCAN relaxed the faces on a coarser mesh, and their energy is on the bicrystal's. The values in PBEsol and RPBE are single points on r²SCAN's structures, scaled evenly to each method's own bulk volume. The bicrystal's mesh has 56 k-points, a Gaussian smearing of 0.15 eV is extrapolated to none, and the smooth cutoff's middle is 510 eV in r²SCAN, 480 eV in PBEsol and 480 eV in RPBE. The search for lower electronic states was on for these energies.", "search": "Potentials only proposed the structures. 5,453 trials, many with annealing, varied the grains' slide and the boundary's number of atoms, in one coincidence cell alone, at the crystal's own composition. Most ran on the learned potential NEP89, and the learned potential PET-MAD ranked the best. The first two searches, which were independent, ended on the same energy. r²SCAN relaxed 4 candidates, and this is the lowest that ended soundly, or the simplest within 0.003 J/m² plus 0.7% of it. The cut is the weakest that the potential found among 111 flat and wavy ones, with the two weakest compared in r²SCAN.", "lab_check": "Our energies of conducting compounds' boundaries have no lab check, as we found no usable measurement.", "our_tests": "These are of samples from all our crystals. Of 62 boundaries searched again, about three times as long and from other seeds, 4 fell by 3 to 5% in energy and no other by over 1%. In 30, grains 1.7 times as thick changed the energy by 1.3% on average (at most 6.5%), and the excess volume by 0.03 Å (10% of its mean). Relaxing 13 again, with no symmetry and the program's own tolerances and test for saddles, left 12 within 0.5%, while one grain of the other transformed. On six, VASP's r²SCAN was within 3% of our DFT code's in the work of separation, and in the energy within 4%, or 0.003 J/m² for a twin of 0.02.", "doubts": ["Its work of separation is an upper bound, as a larger repeat or a further search may find a weaker cut.", "In r²SCAN and RPBE the bicrystal is spin-polarised.", "Some of these results are doubtful; see the notes after them."], "geometry": {"relation": "The upper grain is the lower one turned by 180° about the boundary's normal.", "disorientation_deg": 62, "lower_grain's_directions": {"x": "[1-100]", "y": "[1 1 -2 -24]"}, "r²SCAN_lattice_constants_A": [2.937, 2.937, 2.885], "in_series": ["twins by 180° on planes through [1-100], at 166° (twice the plane's angle to (0001))", "twins by 180° about the boundary's normal"]}, "boundary_energy_J_m2": {"r²SCAN": 2.686, "PBEsol": 2.7, "RPBE": 2.281}, "work_of_separation_J_m2": {"r²SCAN": 4.23, "PBEsol": 4.59, "RPBE": 3.28}, "agreement": "The methods agree on the sign of the boundary's energy, and span 16% of r²SCAN's value. The methods agree on the sign of the work of separation, and span 31% of r²SCAN's value.", "r²SCAN_plain_faces": {"about": "r²SCAN relaxed the perfect crystal's slab, 14 Å thick or more and in its smallest repeat, at the flat cut on this plane that the potential found weakest. Where the grains' planes differ, it's the mean of their two slabs. The work to those faces is the work of that cleaving less the boundary's energy.", "work_of_cleaving_the_perfect_crystal_J_m2": 6.81, "work_of_separation_to_those_faces_J_m2": 4.12}, "r²SCAN_form": {"about": "A bond joins unlike atoms within 2.78 Å, so any between like atoms go uncounted. An atom is disturbed if its nearest shells, of twelve or more atoms, lie, as a root mean square, over a tenth of the shortest bond from their places in either grain. A hole's radius is the distance from its middle to the nearest nucleus. Counts are for one boundary.", "excess_volume_A3_per_A2": 0.48, "repeat_in_coincidence_cells": 1, "repeat's_area_A2": 59.2, "the_boundary's_plane_is": "no mirror or glide plane", "disturbed_atoms_per_nm2": 55.8, "net_bonds_missing_per_nm2": 20.3, "bonds_cut_in_separation_per_nm2": 25.4, "shortest_distances_A": {"bicrystal": {"N–N": 2.48, "N–Ta": 1.95, "Ta–Ta": 2.71}, "bulk": {"N–N": 2.88, "N–Ta": 2.23, "Ta–Ta": 2.88}}, "roomiest_hole's_radius_A": {"bicrystal": 2.2, "bulk": 1.84}}, "r²SCAN_sites": {"about": "The 12 most disturbed of the boundary's unlike sites, and then the bulk's.", "columns": ["element", "height_over_the_boundary_A", "in_each_repeat", "bonds", "shortest_bond_A", "mean_bond_A", "voronoi_volume_A3", "bader_charge_e", "moment_muB"], "rows": [["Ta", -0.46, 1, 4, 1.95, 2.09, 13.6, 2.0, 0.02], ["N", -0.15, 1, 4, 1.95, 2.24, 13.6, -1.62, 0.0], ["Ta", 0.58, 1, 4, 2.02, 2.15, 13.8, 1.33, 0.01], ["N", 0.9, 1, 5, 2.06, 2.12, 9.9, -1.63, 0.0], ["Ta", -0.73, 1, 4, 2.08, 2.29, 13.9, 1.01, 0.02], ["N", -1.04, 1, 5, 2.02, 2.09, 9.9, -1.68, 0.0], ["N", -1.21, 1, 5, 2.16, 2.23, 11.9, -1.67, 0.02], ["N", -1.14, 1, 5, 2.1, 2.15, 10.5, -1.64, 0.0], ["N", 0.97, 1, 5, 2.13, 2.18, 11.1, -1.65, 0.0], ["N", -1.91, 1, 5, 2.08, 2.14, 10.9, -1.72, 0.02], ["Ta", -0.95, 1, 5, 2.16, 2.24, 13.6, 1.53, 0.02], ["Ta", 0.68, 1, 5, 2.13, 2.19, 12.8, 1.53, 0.0], ["Ta", "bulk", null, 6, 2.23, 2.23, 10.8, 1.66, 0.0], ["N", "bulk", null, 6, 2.23, 2.23, 10.8, -1.66, 0.0]]}, "r²SCAN_other_forms": [{"repeat_in_coincidence_cells": 1, "boundary_energy_J_m2": 2.697, "excess_volume_A3_per_A2": 0.49}, {"repeat_in_coincidence_cells": 1, "boundary_energy_J_m2": 2.864, "excess_volume_A3_per_A2": 0.48}], "r²SCAN_structure": {"about": "The relaxed bicrystal, in Cartesian Å. One boundary lies at z = 12.13, and the other at about 0.", "cell": [[5.086, 0.0, 0.0], [2.543, 11.632, 0.0], [0.0, 0.0, 24.264]], "atoms": ["Ta 6.46 8.95 0.58", "Ta 1.34 5.98 0.68", "Ta 1.38 3.01 0.83", "N 4.88 7.43 0.90", "N 4.87 4.49 0.97", "N 4.88 1.57 1.34", "Ta 1.41 0.15 1.58", "N 2.33 10.31 1.89", "Ta 3.96 8.97 1.99", "N 2.25 7.52 2.09", "Ta 3.96 6.08 2.16", "N 2.25 4.64 2.26", "Ta 3.98 3.22 2.43", "N 2.31 1.82 2.69", "Ta 3.97 0.34 2.92", "N 4.82 10.56 3.21", "Ta 6.52 9.13 3.42", "N 4.81 7.68 3.58", "Ta 1.42 6.26 3.68", "N 4.81 4.83 3.80", "Ta 1.43 3.41 3.93", "N 4.82 1.99 4.15", "Ta 1.43 0.55 4.39", "N 7.36 10.74 4.65", "Ta 3.97 9.31 4.86", "N 2.27 7.87 5.03", "Ta 3.96 6.45 5.16", "N 2.27 5.03 5.28", "Ta 3.97 3.60 5.42", "N 2.28 2.19 5.60", "Ta 3.98 0.73 5.81", "N 4.82 10.92 6.06", "Ta 6.51 9.50 6.32", "N 4.81 8.07 6.50", "Ta 6.50 6.65 6.65", "N 4.81 5.22 6.77", "Ta 1.42 3.79 6.89", "N 4.82 2.37 7.04", "Ta 1.44 0.91 7.23", "N 7.37 11.09 7.50", "Ta 3.98 9.69 7.78", "N 2.26 8.28 8.00", "Ta 3.97 6.84 8.15", "N 2.26 5.40 8.24", "Ta 3.97 3.97 8.35", "N 2.27 2.54 8.46", "Ta 3.98 1.09 8.64", "N 4.87 11.34 8.83", "Ta 6.47 9.90 9.30", "N 4.83 8.39 9.44", "Ta 6.49 7.05 9.67", "N 4.79 5.58 9.76", "Ta 1.43 4.12 9.84", "N 4.81 2.71 9.92", "Ta 1.42 1.23 10.02", "N 7.45 11.52 10.23", "N 2.31 8.68 10.92", "N 2.31 5.68 10.99", "N 2.36 2.72 11.09", "Ta 3.86 7.19 11.19", "Ta 3.90 4.20 11.30", "Ta 3.87 1.25 11.40", "Ta 3.57 10.32 11.67", "N 5.49 10.46 11.99", "Ta 1.17 2.68 12.71", "Ta 6.29 5.65 12.81", "Ta 6.25 8.62 12.96", "N 2.75 4.21 13.03", "N 2.76 7.14 13.10", "N 2.75 10.06 13.47", "Ta 6.21 11.48 13.71", "N 5.30 1.32 14.03", "Ta 3.67 2.67 14.12", "N 5.38 4.11 14.22", "Ta 3.67 5.56 14.30", "N 5.37 6.99 14.39", "Ta 3.65 8.41 14.56", "N 5.32 9.81 14.82", "Ta 3.66 11.29 15.05", "N 2.81 1.08 15.34", "Ta 1.11 2.50 15.56", "N 2.82 3.95 15.72", "Ta 6.21 5.37 15.81", "N 2.82 6.80 15.93", "Ta 6.20 8.22 16.06", "N 2.81 9.64 16.28", "Ta 6.20 11.08 16.52", "N 0.27 0.89 16.78", "Ta 3.66 2.32 16.99", "N 5.36 3.76 17.16", "Ta 3.67 5.18 17.29", "N 5.36 6.61 17.41", "Ta 3.66 8.03 17.55", "N 5.35 9.44 17.73", "Ta 3.65 10.90 17.94", "N 2.81 0.72 18.19", "Ta 1.11 2.13 18.45", "N 2.82 3.56 18.63", "Ta 1.12 4.99 18.78", "N 2.82 6.41 18.90", "Ta 6.21 7.84 19.03", "N 2.81 9.26 19.18", "Ta 6.19 10.72 19.36", "N 0.26 0.54 19.63", "Ta 3.65 1.94 19.91", "N 5.37 3.35 20.13", "Ta 3.66 4.79 20.28", "N 5.37 6.23 20.37", "Ta 3.66 7.66 20.49", "N 5.36 9.09 20.59", "Ta 3.65 10.54 20.77", "N 2.76 0.29 20.96", "Ta 1.16 1.73 21.43", "N 2.80 3.25 21.57", "Ta 1.13 4.58 21.81", "N 2.84 6.05 21.90", "Ta 6.20 7.51 21.97", "N 2.82 8.92 22.06", "Ta 6.21 10.41 22.16", "N 0.18 0.11 22.36", "N 5.32 2.95 23.05", "N 5.32 5.95 23.13", "N 5.27 8.91 23.22", "Ta 3.77 4.44 23.32", "Ta 3.72 7.43 23.43", "Ta 3.76 10.38 23.54", "Ta 4.06 1.32 23.80", "N 2.14 1.17 24.12"]}, "notes_on_the_results": {"doubts": ["Few or none of the search's random starts led straight to this form, so a lower one may well exist.", "In r²SCAN, PBEsol and RPBE the cleaved cell is spin-polarised."]}, "run_times": ["search for the boundary's low forms, on the learned potential NEP89 (in LAMMPS) and the learned potential PET-MAD, 4 runs: 1,404 to 2,000 s each on 16 vCPUs (AMD EPYC, Intel Xeon).", "r²SCAN relaxation of the bulk, in our DFT code (2 atoms): 33 s on 16 vCPUs (AMD EPYC).", "r²SCAN relaxation of one form of the boundary, with single points of it and of the perfect crystal, in our DFT code, 3 runs (128 atoms): 1,869 to 2,973 s each on 16 vCPUs (AMD EPYC 9755, Intel Xeon 6975P-C).", "r²SCAN relaxation of one form of the boundary, with single points of it and of the perfect crystal, in our DFT code (136 atoms): 1,612 s on 32 vCPUs (AMD EPYC 9755).", "r²SCAN single points of the bicrystal and the perfect crystal, in our DFT code (128 atoms): 3,969 s on 32 vCPUs (Intel Xeon).", "search for the weakest cut, on the learned potential PET-MAD, 2 runs (128 atoms): 131 to 211 s each on 16 vCPUs (AMD EPYC).", "r²SCAN relaxation and single point of the cleaved cell, in our DFT code (128 atoms): 16,097 s on 32 vCPUs (AMD EPYC).", "r²SCAN relaxation and single point of the cleaved cell, in our DFT code, 4 runs (78 to 128 atoms): 380 to 932 s each on one H100.", "r²SCAN relaxation of one form of the boundary, with single points of it and of the perfect crystal, in our DFT code, 3 runs (128 to 136 atoms): 97 to 117 s each on one H100.", "r²SCAN single points of the bicrystal and the perfect crystal, in our DFT code, 3 runs (128 to 136 atoms): 182 to 218 s each on one H100.", "PBEsol relaxation of the bulk, in our DFT code (2 atoms): 27 s on 16 vCPUs (AMD EPYC).", "PBEsol single points of the bicrystal and the perfect crystal, in our DFT code (128 atoms): 93 s on one H100.", "PBEsol single point of the cleaved cell, in our DFT code (128 atoms): 154 s on one H100.", "RPBE relaxation of the bulk, in our DFT code (2 atoms): 26 s on 16 vCPUs (AMD EPYC).", "RPBE single points of the bicrystal and the perfect crystal, in our DFT code (128 atoms): 100 s on one H100.", "RPBE single point of the cleaved cell, in our DFT code (128 atoms): 160 s on one H100.", "search for the perfect crystal's weakest flat cut, on the learned potential PET-MAD (78 atoms): 35 s on 8 vCPUs (AMD EPYC)."]}